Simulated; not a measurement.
{"material": "P-4m2 AlInP₂(112) [zincblende (110)] on Pnma PbBr₂(100)", "family": "junctions of semiconductors and insulators", "design": {"substrate": "PbBr2", "film": "AlInP2", "fit": 1}, "method": "One abrupt interface between two stoichiometric slabs in vacuum, at 0 K, with the film strained to the substrate. Indices are on the axes of each space group's standard setting. Each crystal was relaxed beforehand in r²SCAN+rVV10 in VASP. The learned potential PET-MAD ranked its faces and endings, and with D3 chose the arrangement, and but for magnetic metals and some other magnets set the film's thinning and inner displacements and each slab's far face, which DFT holds as they are. r²SCAN+rVV10 in our DFT code (PAW, 480 eV, dipole correction) relaxed up to 6 Å on each side of the interface, and the same atoms of each slab alone, for up to three pairs of endings. The values are those of the pair with the highest work of separation less the cost of its two cuts, which is the potential's less what the bare slabs gain in DFT. Band edges are those of the unstrained bulk crystals in HSE06, plus any spin–orbit shift, lined up by the atoms' potentials in each slab's middle, and followed to the interface along any field there. The spin–orbit shifts of PbBr₂ are HSE06's own, on that build. They're how far the whole zone's edges move, against the mean potential, when the coupling is turned on. The spin–orbit shifts of AlInP₂ are from r²SCAN in VASP.", "check_against_measurements": {"summary": "The valence offsets were compared with published measurements on 103 pairs, whatever face was measured, and the conduction offsets on 40, many of them derived from measured gaps. They were 0.91 and 0.93 eV off (root mean square). Half of the valence offsets were within 0.38 eV, but 19 missed by over 1 eV, and the worst by 3.9 eV. Sorted afterwards, those with a face that is said to be made neutral by a partly filled plane, or with a warning of a field, did no better than predicting no change, and those with a gap of over 6 eV were about 1.2 eV off. The work and the dipole are unchecked. About a fifth of the library was added after this comparison: most of its magnets, ordered alloys and semimetals, every crystal of over 24 atoms, and those with Pr, Nd or a noble gas.", "properties": {"valence offset": {"bar": "missed, with a mean error in a change of 0.92 eV, against a bar of 0.35 and 1.76 for predicting no change", "least_change_taken_as_resolved": "0.95 eV"}, "conduction offset": {"bar": "missed, with a mean error in a change of 0.70 eV, against a bar of 0.35 and 1.42 for predicting no change", "least_change_taken_as_resolved": "0.95 eV"}}}, "warnings": ["AlInP₂ is a small ordered cell, which stands for a crystal whose mixed atoms are usually disordered. Its gap and band edges may differ from a random one's by a few tenths of an eV.", "Nothing tests how far the two crystals would react in time, or whether this interface could be grown. Other faces, endings or oxygen contents can give very different values."], "caution": "Some of these results are doubtful; see the notes after them.", "substrate": {"formula": "PbBr2", "space_group": "Pnma", "lattice_lengths_A": [8.011, 4.732, 9.574], "face": "(100)", "cells_in_the_ending": 1, "outer_planes_before_relaxing": "Br, Br at 1.3 Å, Pb₂ at 2.1 Å (the cut goes through a plane of Br₂, and leaves it partly filled, with Br)", "on_the_relaxed_bare_face": "each element's outermost atom lies at a depth of 0.0 Å for Br and 1.5 Å for Pb", "hse06_gap_eV": 3.39, "r2scan_rvv10_gap_without_spin_orbit_coupling_eV": 3.55, "spin_orbit_coupling_included": true, "bare_ionisation_energy_eV": 7.83, "bare_electron_affinity_eV": 4.43}, "film": {"formula": "AlInP2", "space_group": "P-4m2", "lattice_lengths_A": [4.0, 4.0, 5.688], "face": "(112)", "cells_in_the_ending": 1, "outer_planes_before_relaxing": "AlInP₂, AlInP₂ at 2.1 Å", "on_the_relaxed_bare_face": "each element's outermost atom lies at a depth of 0.0 Å for P, 0.7 Å for In and 0.8 Å for Al", "note": "The lattice lengths are the unstrained crystal's, and the bare levels the strained film's.", "hse06_gap_eV": 2.19, "r2scan_rvv10_gap_without_spin_orbit_coupling_eV": 1.84, "spin_orbit_coupling_included": true, "bare_ionisation_energy_eV": 5.84, "bare_electron_affinity_eV": 3.65}, "fit": "3 cells of AlInP₂(112) on 3 of PbBr₂(100), with [20-1] along [001], in 135.9 Å² and 198 atoms; the film is strained by +2.4% and −2.5% in the plane and −0.1% along its normal", "values": {"valence_offset_eV": 1.47, "conduction_offset_eV": 0.27, "work_of_separation_J_per_m2": 0.59, "shortest_distance_across_A": 2.43, "interface_dipole_eV": -0.52, "alignment": "staggered (type II), with the lower conduction edge in PbBr₂ and the higher valence edge in AlInP₂"}, "standard_errors": {}, "definitions": {"valence_offset_eV": "The film's valence edge less the substrate's.", "conduction_offset_eV": "The film's conduction edge less the substrate's.", "work_of_separation_J_per_m2": "The energy to part the interface into two relaxed slabs, with the film still strained.", "shortest_distance_across_A": "The shortest distance between an atom of the substrate and one of the film.", "interface_dipole_eV": "How far joining raises the film's levels against the substrate's, from where a common vacuum level puts them."}, "search": ["the learned potential PET-MAD, with D3's dispersion, relaxed 32 placings of 2 pairs of endings, and has a work of separation of 0.58 J/m² for this one", "PbBr₂ ends, before relaxing and in one cell of its face, in Br, Br at 1.3 Å, Pb₂ at 2.1 Å (the cut goes through a plane of Br₂, and leaves it partly filled, with Br)", "AlInP₂ ends, before relaxing and in one cell of its face, in AlInP₂, AlInP₂ at 2.1 Å", "AlInP₂'s indices are on its ordered cell's axes, and its (112) is the (110) face of its parent zincblende"], "other_endings": ["in the same DFT with PbBr₂ ending in Br, Pb at 1.0 Å, Br₂ at 2.9 Å (the cut goes through a plane of Pb₂, and leaves it partly filled, with Pb), which ranks 0.15 J/m² behind: valence offset +1.35 eV, conduction offset +0.14 eV, dipole −0.33 eV and work of separation 0.42 J/m², with a bare ionisation energy of 7.51 eV for PbBr₂ and Al–Br nearest across (its joined cell's furthest atom, of Br, moved 3.74 Å; less sure, for a rearranged joined cell and the start of a reaction or of mixing)"], "bonding": "shortest distance across 2.43 Å (Al–Br, the film's atom first); contacts within 1.17 times their covalent radii and 0.7 Å of both atoms' shortest: Al–Br 2.2 per nm² at 2.43–2.47 Å, P–Pb 2.2 per nm² at 2.70–2.86 Å, In–Br 2.2 per nm² at 2.72–2.87 Å, In–Pb 0.7 per nm² at 3.35 Å", "structure": {"cell_A": [[0.0, 9.574, 0.0], [-14.195, 0.0, 0.0], [0.0, 0.0, 51.84]], "symbols": "Br Br Pb Pb Br Br Br Br Pb Pb Br Br Br Br Pb Pb Br Br Br Br Pb Pb Br Br Br Br Pb Pb Br Br Br Br Pb Pb Br Br Br Br Pb Pb Br Br Br Br Pb Pb Br Br Br Br Pb Pb Br Br Br Br Pb Pb Br Br Br Br Pb Pb Br Br Br Br Pb Pb Br Br Br Br Pb Pb Br Br Br Br Pb Pb Br Br Br Br Pb Pb Br Br P In Al P P In Al P P In Al P P In Al P P In Al P P In Al P P In Al P P In Al P P In Al P P In Al P P In Al P P In Al P P In Al P P In Al P P In Al P P In Al P P In Al P P In Al P P In Al P P In Al P P In Al P P In Al P P In Al P P In Al P P In Al P P In Al P P In Al P", "substrate_atoms": 90, "positions_from_the_learned_potential_A": [[-5.89, 6.45, 6.74], [-8.27, 9.35, 7.66], [-8.21, 6.34, 8.51], [-5.92, 1.09, 9.08], [-5.91, 4.07, 9.47], [-5.92, 8.07, 10.59], [-8.28, 1.62, 11.04], [-8.28, 5.55, 11.92], [-8.28, 8.7, 12.67], [-5.91, 3.92, 12.92], [-5.91, 0.75, 13.66], [-5.91, 6.34, 14.65], [-8.28, 3.23, 14.94], [-8.28, 8.82, 15.94], [-8.28, 5.66, 16.67], [-5.91, 0.87, 16.93], [-5.91, 4.04, 17.66], [-5.91, 8.02, 18.66], [-8.28, 1.55, 18.95], [-8.28, 5.54, 19.94], [-8.28, 8.7, 20.68], [-5.91, 3.92, 20.93], [-5.84, 0.78, 21.62], [-5.8, 6.31, 22.73], [-8.29, 3.4, 22.98], [-8.16, 8.92, 23.89], [-8.04, 6.11, 24.4], [-6.01, 0.71, 26.45], [-5.76, 5.66, 26.7], [-8.44, 8.38, 27.22], [-1.15, 6.45, 6.74], [-3.54, 9.35, 7.66], [-3.48, 6.34, 8.51], [-1.19, 1.09, 9.08], [-1.18, 4.07, 9.47], [-1.19, 8.07, 10.59], [-3.55, 1.62, 11.04], [-3.55, 5.55, 11.92], [-3.55, 8.7, 12.67], [-1.18, 3.92, 12.92], [-1.18, 0.75, 13.66], [-1.18, 6.34, 14.65], [-3.55, 3.23, 14.94], [-3.55, 8.82, 15.94], [-3.55, 5.66, 16.67], [-1.18, 0.87, 16.93], [-1.18, 4.04, 17.66], [-1.18, 8.02, 18.66], [-3.55, 1.55, 18.95], [-3.55, 5.54, 19.94], [-3.55, 8.7, 20.68], [-1.18, 3.92, 20.93], [-1.2, 0.74, 21.69], [-1.22, 6.51, 22.57], [-3.29, 3.39, 23.09], [-3.79, 8.98, 24.36], [-2.53, 6.16, 26.32], [-1.75, 1.33, 24.56], [-13.83, 5.44, 26.89], [-3.73, 2.61, 26.64], [-10.62, 6.45, 6.74], [-13.0, 9.35, 7.66], [-12.95, 6.34, 8.51], [-10.65, 1.09, 9.08], [-10.64, 4.07, 9.47], [-10.65, 8.07, 10.59], [-13.01, 1.62, 11.04], [-13.01, 5.55, 11.92], [-13.01, 8.7, 12.67], [-10.65, 3.92, 12.92], [-10.65, 0.75, 13.66], [-10.65, 6.34, 14.65], [-13.01, 3.23, 14.94], [-13.01, 8.82, 15.94], [-13.01, 5.66, 16.67], [-10.65, 0.87, 16.93], [-10.65, 4.04, 17.66], [-10.65, 8.02, 18.66], [-13.01, 1.55, 18.95], [-13.01, 5.54, 19.94], [-13.01, 8.7, 20.68], [-10.65, 3.92, 20.93], [-10.73, 0.74, 21.7], [-10.54, 6.5, 22.57], [-13.13, 3.3, 23.08], [-13.33, 9.05, 24.37], [-13.06, 6.04, 24.07], [-11.06, 9.31, 26.3], [-10.75, 2.53, 26.71], [-1.61, 8.84, 27.11], [-2.92, 5.68, 45.1], [-11.99, 6.52, 44.4], [-4.92, 6.6, 44.36], [-4.98, 8.83, 44.93], [-1.76, 8.85, 42.9], [-1.7, 6.34, 42.93], [-4.06, 9.54, 42.87], [-4.03, 2.31, 42.69], [-5.3, 8.83, 40.93], [-0.48, 9.5, 40.79], [-12.33, 6.35, 40.78], [-2.79, 5.52, 40.75], [-13.6, 5.63, 38.9], [-4.06, 9.5, 38.82], [-1.7, 6.33, 38.8], [-1.65, 8.69, 38.72], [-2.94, 5.62, 36.9], [-12.33, 6.3, 36.82], [-0.51, 9.52, 36.8], [-5.19, 8.68, 36.72], [-1.76, 8.8, 34.9], [-1.68, 6.29, 34.81], [-4.05, 9.51, 34.8], [-4.0, 2.29, 34.71], [-5.26, 8.81, 32.87], [-0.46, 9.52, 32.87], [-12.31, 6.3, 32.81], [-2.81, 5.49, 32.7], [-13.56, 5.57, 30.92], [-3.97, 9.51, 30.78], [-1.62, 6.35, 30.82], [-1.58, 8.68, 30.78], [-2.9, 5.66, 28.94], [-2.56, 3.13, 29.06], [-0.31, 0.02, 29.01], [-5.19, 8.75, 28.7], [-7.65, 2.49, 45.1], [-2.53, 3.32, 44.4], [-9.65, 3.41, 44.36], [-9.72, 5.64, 44.93], [-6.49, 5.66, 42.9], [-6.43, 3.15, 42.93], [-8.79, 6.35, 42.87], [-8.76, 8.69, 42.69], [-10.03, 5.64, 40.93], [-5.21, 6.31, 40.79], [-2.87, 3.15, 40.78], [-7.53, 2.33, 40.75], [-4.13, 2.44, 38.9], [-8.79, 6.31, 38.82], [-6.43, 3.14, 38.8], [-6.38, 5.5, 38.72], [-7.68, 2.43, 36.9], [-2.87, 3.11, 36.82], [-5.24, 6.32, 36.8], [-9.92, 5.49, 36.72], [-6.49, 5.61, 34.9], [-6.41, 3.1, 34.81], [-8.78, 6.32, 34.8], [-8.73, 8.67, 34.71], [-10.02, 5.59, 32.89], [-5.24, 6.29, 32.79], [-2.83, 3.14, 32.82], [-7.51, 2.29, 32.66], [-4.08, 2.44, 30.92], [-8.86, 6.19, 30.69], [-6.37, 3.13, 30.68], [-6.41, 5.48, 30.68], [-7.43, 2.43, 28.67], [-7.46, 0.04, 29.41], [-5.16, 6.4, 28.91], [-9.84, 5.42, 28.49], [-12.38, 8.87, 45.1], [-7.26, 0.13, 44.4], [-0.19, 0.22, 44.36], [-0.25, 2.45, 44.93], [-11.22, 2.46, 42.9], [-11.16, 9.53, 42.93], [-13.52, 3.15, 42.87], [-13.5, 5.5, 42.69], [-0.57, 2.45, 40.93], [-9.94, 3.12, 40.79], [-7.6, 9.54, 40.78], [-12.26, 8.71, 40.75], [-8.87, 8.82, 38.9], [-13.52, 3.12, 38.82], [-11.16, 9.53, 38.8], [-11.11, 2.31, 38.72], [-12.41, 8.81, 36.9], [-7.6, 9.49, 36.82], [-9.97, 3.13, 36.8], [-0.46, 2.3, 36.72], [-11.22, 2.42, 34.9], [-11.14, 9.49, 34.81], [-13.51, 3.12, 34.8], [-13.46, 5.48, 34.71], [-0.52, 2.45, 32.87], [-9.94, 3.08, 32.8], [-7.56, 9.52, 32.87], [-12.28, 8.66, 32.7], [-8.92, 8.69, 31.11], [-13.46, 3.05, 30.71], [-11.13, 9.5, 30.78], [-11.03, 2.26, 30.66], [-12.26, 8.81, 28.79], [-12.12, 6.29, 29.0], [-9.72, 3.13, 28.85], [-0.29, 2.28, 28.55]], "relaxed_positions_A": [[-5.89, 6.45, 6.74], [-8.27, 9.35, 7.66], [-8.21, 6.34, 8.51], [-5.92, 1.09, 9.08], [-5.91, 4.07, 9.47], [-5.92, 8.07, 10.59], [-8.28, 1.62, 11.04], [-8.28, 5.55, 11.92], [-8.28, 8.7, 12.67], [-5.91, 3.92, 12.92], [-5.91, 0.75, 13.66], [-5.91, 6.34, 14.65], [-8.28, 3.23, 14.94], [-8.28, 8.82, 15.94], [-8.28, 5.66, 16.67], [-5.91, 0.87, 16.93], [-5.91, 4.04, 17.66], [-5.91, 8.02, 18.66], [-8.28, 1.55, 18.95], [-8.28, 5.54, 19.94], [-8.28, 8.7, 20.68], [-5.91, 3.92, 20.93], [-5.84, 0.79, 21.61], [-5.8, 6.32, 22.7], [-8.29, 3.42, 22.97], [-8.16, 8.92, 23.85], [-8.03, 6.12, 24.41], [-6.04, 0.72, 26.44], [-5.72, 5.68, 26.65], [-8.43, 8.35, 27.19], [-1.15, 6.45, 6.74], [-3.54, 9.35, 7.66], [-3.48, 6.34, 8.51], [-1.19, 1.09, 9.08], [-1.18, 4.07, 9.47], [-1.19, 8.07, 10.59], [-3.55, 1.62, 11.04], [-3.55, 5.55, 11.92], [-3.55, 8.7, 12.67], [-1.18, 3.92, 12.92], [-1.18, 0.75, 13.66], [-1.18, 6.34, 14.65], [-3.55, 3.23, 14.94], [-3.55, 8.82, 15.94], [-3.55, 5.66, 16.67], [-1.18, 0.87, 16.93], [-1.18, 4.04, 17.66], [-1.18, 8.02, 18.66], [-3.55, 1.55, 18.95], [-3.55, 5.54, 19.94], [-3.55, 8.7, 20.68], [-1.18, 3.92, 20.93], [-1.21, 0.75, 21.66], [-1.24, 6.51, 22.56], [-3.3, 3.39, 23.06], [-3.78, 8.96, 24.35], [-2.51, 6.17, 26.3], [-1.75, 1.33, 24.56], [-13.84, 5.42, 26.87], [-3.73, 2.62, 26.61], [-10.62, 6.45, 6.74], [-13.0, 9.35, 7.66], [-12.95, 6.34, 8.51], [-10.65, 1.09, 9.08], [-10.64, 4.07, 9.47], [-10.65, 8.07, 10.59], [-13.01, 1.62, 11.04], [-13.01, 5.55, 11.92], [-13.01, 8.7, 12.67], [-10.65, 3.92, 12.92], [-10.65, 0.75, 13.66], [-10.65, 6.34, 14.65], [-13.01, 3.23, 14.94], [-13.01, 8.82, 15.94], [-13.01, 5.66, 16.67], [-10.65, 0.87, 16.93], [-10.65, 4.04, 17.66], [-10.65, 8.02, 18.66], [-13.01, 1.55, 18.95], [-13.01, 5.54, 19.94], [-13.01, 8.7, 20.68], [-10.65, 3.92, 20.93], [-10.72, 0.75, 21.69], [-10.54, 6.5, 22.56], [-13.14, 3.3, 23.06], [-13.35, 9.06, 24.29], [-13.08, 6.05, 24.06], [-11.07, 9.28, 26.29], [-10.76, 2.5, 26.69], [-1.6, 8.84, 27.08], [-2.9, 5.66, 45.1], [-11.97, 6.5, 44.41], [-4.9, 6.59, 44.36], [-4.97, 8.82, 44.94], [-1.74, 8.83, 42.91], [-1.68, 6.32, 42.94], [-4.04, 9.52, 42.87], [-4.01, 2.3, 42.7], [-5.28, 8.81, 40.93], [-0.46, 9.49, 40.8], [-12.32, 6.33, 40.79], [-2.78, 5.5, 40.76], [-13.58, 5.62, 38.91], [-4.04, 9.49, 38.83], [-1.68, 6.32, 38.81], [-1.63, 8.67, 38.73], [-2.93, 5.61, 36.9], [-12.31, 6.29, 36.82], [-0.49, 9.5, 36.8], [-5.17, 8.67, 36.72], [-1.74, 8.79, 34.9], [-1.66, 6.28, 34.82], [-4.03, 9.49, 34.8], [-3.98, 2.27, 34.72], [-5.26, 8.8, 32.87], [-0.46, 9.51, 32.86], [-12.29, 6.29, 32.81], [-2.81, 5.48, 32.7], [-13.55, 5.57, 30.91], [-3.97, 9.51, 30.77], [-1.62, 6.34, 30.81], [-1.58, 8.68, 30.77], [-2.89, 5.67, 28.92], [-2.57, 3.14, 29.03], [-0.31, 0.02, 29.0], [-5.19, 8.75, 28.69], [-7.63, 2.47, 45.1], [-2.51, 3.31, 44.41], [-9.63, 3.39, 44.36], [-9.7, 5.63, 44.94], [-6.47, 5.64, 42.91], [-6.41, 3.13, 42.94], [-8.77, 6.33, 42.87], [-8.75, 8.68, 42.7], [-10.02, 5.62, 40.93], [-5.19, 6.3, 40.8], [-2.85, 3.14, 40.79], [-7.51, 2.31, 40.76], [-4.12, 2.42, 38.91], [-8.77, 6.3, 38.83], [-6.41, 3.13, 38.81], [-6.36, 5.48, 38.73], [-7.66, 2.42, 36.9], [-2.85, 3.1, 36.82], [-5.22, 6.31, 36.8], [-9.9, 5.47, 36.72], [-6.47, 5.6, 34.9], [-6.39, 3.09, 34.82], [-8.76, 6.3, 34.8], [-8.71, 8.66, 34.72], [-10.0, 5.58, 32.88], [-5.23, 6.28, 32.79], [-2.82, 3.12, 32.82], [-7.5, 2.29, 32.66], [-4.08, 2.44, 30.91], [-8.86, 6.18, 30.67], [-6.37, 3.11, 30.68], [-6.41, 5.47, 30.67], [-7.43, 2.42, 28.65], [-7.46, 0.03, 29.39], [-5.15, 6.4, 28.89], [-9.85, 5.42, 28.46], [-12.36, 8.86, 45.1], [-7.24, 0.12, 44.41], [-0.17, 0.2, 44.36], [-0.23, 2.44, 44.94], [-11.21, 2.45, 42.91], [-11.15, 9.52, 42.94], [-13.5, 3.14, 42.87], [-13.48, 5.49, 42.7], [-0.55, 2.43, 40.93], [-9.92, 3.11, 40.8], [-7.58, 9.52, 40.79], [-12.24, 8.69, 40.76], [-8.85, 8.81, 38.91], [-13.5, 3.11, 38.83], [-11.14, 9.51, 38.81], [-11.09, 2.29, 38.73], [-12.39, 8.8, 36.9], [-7.58, 9.48, 36.82], [-9.95, 3.12, 36.8], [-0.44, 2.28, 36.72], [-11.2, 2.41, 34.9], [-11.12, 9.47, 34.82], [-13.49, 3.11, 34.8], [-13.45, 5.47, 34.72], [-0.51, 2.44, 32.86], [-9.93, 3.07, 32.8], [-7.55, 9.51, 32.86], [-12.27, 8.65, 32.71], [-8.92, 8.68, 31.11], [-13.46, 3.04, 30.69], [-11.13, 9.5, 30.78], [-11.03, 2.26, 30.65], [-12.26, 8.82, 28.78], [-12.12, 6.29, 28.99], [-9.72, 3.12, 28.84], [-0.3, 2.28, 28.52]], "largest_force_eV_per_A": 0.042}, "notes_on_the_results": {"warnings": ["PbBr₂'s bare levels, and so the dipole, are those of its partly filled plane, and may be far from a real surface's. So may the line-up, where the crystals hardly bond.", "The joined cell has rearranged, moving an atom of Br in PbBr₂ by 3.6 Å, and another search could end elsewhere.", "The crystals have begun to react or mix, and the values include that. These atoms have lost at least half of their shortest bonds to their own crystal, and are bonded to the other: 1 Br of PbBr₂ (from Pb to Al).", "Alone, the slab of PbBr₂ has rearranged, moving an atom of Br by 3.8 Å. Its bare levels are that slab's, and the work is measured against it.", "The comparison with measurements had no search of the whole zone, and took every spin–orbit shift from r²SCAN, so it doesn't test how the edges of PbBr₂ are found here."]}, "run_times": ["structure search with the learned potential PET-MAD and D3 (198 atoms): 586 s on 16 vCPUs (AMD EPYC).", "r²SCAN+rVV10 potentials and edges of a bulk crystal in our DFT code, 2 runs (4 to 12 atoms): 5 s each on 16 vCPUs (AMD EPYC).", "HSE06 band edges of a bulk crystal in our DFT code, 2 runs (4 to 12 atoms): 7 to 11 s each on 16 vCPUs (AMD EPYC).", "r²SCAN+rVV10 relaxation of a slab in our DFT code, 5 runs (90 to 198 atoms): 40 to 422 s each on 16 vCPUs (Intel Xeon).", "r²SCAN+rVV10 single point of a slab in our DFT code, 5 runs (90 to 198 atoms): 29 to 369 s each on 16 vCPUs (Intel Xeon).", "HSE06 band edges of PbBr₂, at listed points and over the zone, in our DFT code (12 atoms): 16 s on 16 vCPUs (AMD EPYC).", "HSE06 band edges of PbBr₂ over the zone, without and with spin–orbit coupling, each started from r²SCAN, in our DFT code (12 atoms): 86 s on 16 vCPUs (Intel Xeon).", "HSE06 band edges of AlInP₂, at listed points and over the zone, in our DFT code (4 atoms): 9 s on 16 vCPUs (AMD EPYC)."]}